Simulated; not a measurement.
{"formula": "Cu3GaCr8Se16", "space_group": "R3m", "property": "Bader charges", "method": {"name": "r²SCAN, with Bader's analysis of the density", "program": "our DFT code", "known_error": "In our tests on over 100 crystals, our DFT code's and VASP's mean charges of an element differed by 0.01 e in the median, and by about 0.3 e at most, in perchlorates, where our DFT code's match a calculation with all the electrons."}, "notes": ["Sites are numbered by element in the order of the structure's list, and are given only where an element's atoms differ by 0.05 e or more.", "A Bader charge is not an oxidation state: in a salt it's usually smaller, and in an alloy it also counts how the atoms share the space.", "Our own script averages the atoms' charges, and gives any maximum of the density on a bond between two like atoms of a non-metal or metalloid to those atoms.", "Electrons between the atoms, as in an electride, count as an atom's unless the density has a maximum there.", "The remaining notes are on the crystal's structure and ground state.", "Without a U, r²SCAN can turn an insulating sulfide or selenide with moments into a metal, as r²SCAN did GaV₄S₈ in our tests, though most such metals had no gap in HSE06 either.", "r²SCAN can give a metal moments that are too large, or that the real one lacks, and can choose the wrong order."], "structure": {"cell": {"a": 7.384, "c": 36.103}, "sites": [["Cu", "3a", 0, 0, 0], ["Cu", "3a", 0, 0, 0.1251], ["Cu", "3a", 0, 0, 0.5003], ["Ga", "3a", 0, 0, 0.625], ["Cr", "3a", 0, 0, 0.3151], ["Cr", "3a", 0, 0, 0.8116], ["Cr", "9b", 0.1632, 0.8368, 0.8944], ["Cr", "9b", 0.1645, 0.8355, 0.3967], ["Se", "3a", 0, 0, 0.1914], ["Se", "3a", 0, 0, 0.4344], ["Se", "3a", 0, 0, 0.6922], ["Se", "3a", 0, 0, 0.9334], ["Se", "9b", 0.1545, 0.8455, 0.2693], ["Se", "9b", 0.1574, 0.8426, 0.7695], ["Se", "9b", 0.1761, 0.8239, 0.0227], ["Se", "9b", 0.1768, 0.8232, 0.5213]], "relaxed_in": "r²SCAN", "starting_structure": "a guess, made by putting other elements into another crystal's structure, and relaxing or resizing it with learned potentials"}, "values": {"mean_charges_e": {"Cu": 0.5, "Ga": 1.09, "Cr": 1.25, "Se": -0.79}, "charges_of_unlike_sites_e": {"Se1": -0.78, "Se2": -0.76, "Se3": -0.81, "Se4": -0.81, "Se5": -0.83, "Se6": -0.77, "Se7": -0.78, "Se8": -0.77}, "mean_basin_volumes_Å3": {"Cu": 15.1, "Ga": 15.0, "Cr": 10.6, "Se": 26.4}}, "ground_state": {"method": "r²SCAN", "program": "our DFT code", "energy_above_hull_meV_per_atom": 2, "magnetic_order": "ferromagnetic"}, "run_times": {"this_property": ["Our DFT code, r²SCAN single point with Bader charges (28 atoms, 196 k-points, spin-polarised): 3.6 min on 16 vCPUs (AMD EPYC)."]}}